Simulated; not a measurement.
{"material": "amorphous Si₈₀Mg₂₀ oxynitride with 39% N", "family": "silicate, aluminate and oxynitride glasses", "design": {"Al": 0, "Mg": 20, "Sr": 0, "La": 0, "Y": 0, "Sc": 0, "Ta": 0, "Ti": 0, "nitrogen": 39}, "nominal_atomic_percent": {"Si": 31.92, "Mg": 7.98, "O": 36.66, "N": 23.44}, "method": "One small cell of this glass, which a learned potential quenched from the melt. r²SCAN in the DFT code relaxed the atoms without spin, in a cell whose volume the potential had set, and HSE06 was run on the result. A gap lies between a cell's highest filled and lowest empty levels at Γ, so tail and defect states count. The formation energy is from the elements' crystals and O₂ and N₂ molecules, with no correction. The quench is many orders of magnitude faster than any real melt's, and the glass has no hydrogen or pores, so a deposited film may be denser or lighter. This composition may crystallise, unmix or lose nitrogen when it is really melted.", "check_against_measurements": "None of these values has been checked against measurements.", "atoms_in_the_cell": {"Mg": 6, "N": 18, "O": 29, "Si": 25}, "shows_crystalline_order": false, "formation_energy_ev_per_atom": -2.112, "r2scan_gap_ev": 3.51, "hse06_gap_ev": 4.437, "relaxation": {"converged": true, "steps": 9, "energy_change_ev": -0.201, "largest_force_left_ev_per_angstrom": 0.023}, "structure_from_the_learned_potential": {"cubic_cell_side_angstrom": 9.886, "positions_angstrom": {"Mg": [[8.42, 9.016, 0.369], [2.461, 9.767, 6.309], [0.524, 2.762, 6.185], [8.358, 5.139, 6.958], [1.379, 7.535, 3.983], [2.11, 4.727, 3.645]], "N": [[5.541, 2.33, 1.719], [5.802, 1.749, 4.521], [0.727, 3.157, 4.035], [5.195, 6.75, 8.593], [0.089, 8.707, 8.163], [7.865, 3.189, 0.231], [3.907, 9.639, 4.824], [3.419, 6.287, 7.074], [7.957, 2.391, 3.018], [3.389, 3.117, 3.47], [8.209, 1.015, 8.229], [8.296, 4.677, 4.867], [4.909, 3.934, 7.549], [0.631, 6.397, 7.513], [6.749, 6.83, 3.658], [0.432, 1.551, 9.395], [2.493, 7.289, 9.7], [1.599, 6.128, 2.21]], "O": [[3.175, 1.075, 0.428], [3.696, 1.728, 6.58], [6.768, 7.612, 0.961], [4.607, 9.768, 2.079], [2.081, 0.752, 3.094], [5.947, 0.303, 6.767], [9.321, 7.548, 3.103], [9.23, 3.57, 7.754], [4.399, 6.683, 1.862], [2.156, 3.958, 6.651], [9.794, 7.473, 0.492], [8.561, 1.971, 5.288], [6.411, 5.166, 1.41], [8.566, 7.578, 5.719], [6.265, 5.78, 6.193], [2.676, 3.019, 8.851], [5.658, 4.384, 3.85], [7.667, 5.855, 9.069], [7.671, 0.604, 1.167], [1.082, 8.514, 5.593], [2.652, 8.32, 2.663], [8.965, 5.283, 1.513], [0.917, 1.007, 6.832], [5.591, 0.683, 9.397], [7.188, 8.596, 8.604], [1.62, 5.919, 5.043], [1.57, 2.83, 1.492], [7.689, 9.518, 4.126], [3.382, 8.946, 7.808]], "Si": [[0.018, 6.522, 1.872], [6.746, 5.311, 4.63], [2.846, 7.076, 1.541], [4.747, 1.024, 0.893], [5.048, 2.899, 3.36], [1.963, 5.629, 6.583], [3.48, 3.15, 7.434], [3.638, 7.49, 8.327], [4.857, 0.879, 5.658], [1.923, 2.369, 3.053], [8.912, 3.263, 4.134], [3.43, 9.684, 3.232], [7.275, 2.105, 1.501], [0.022, 0.521, 8.066], [0.056, 7.852, 6.619], [0.901, 7.417, 9.007], [1.956, 2.11, 0.089], [6.637, 7.188, 9.232], [7.733, 4.838, 0.548], [8.852, 2.491, 8.909], [4.986, 5.542, 7.293], [6.659, 0.28, 8.217], [7.451, 1.275, 4.27], [6.011, 6.604, 2.088], [8.02, 7.92, 4.155]]}}, "structure_relaxed_by_dft": {"cubic_cell_side_angstrom": 9.886, "positions_angstrom": {"Mg": [[8.652, 9.255, 0.178], [2.46, 9.78, 6.309], [0.564, 2.814, 6.179], [8.192, 4.994, 6.978], [1.402, 7.538, 3.989], [2.12, 4.722, 3.656]], "N": [[5.561, 2.325, 1.725], [5.8, 1.755, 4.536], [0.731, 3.15, 4.019], [5.2, 6.797, 8.579], [0.112, 8.73, 8.133], [7.895, 3.19, 0.255], [3.891, 9.651, 4.832], [3.441, 6.324, 7.041], [7.949, 2.38, 3.022], [3.386, 3.1, 3.458], [8.209, 1.023, 8.208], [8.284, 4.625, 4.898], [4.908, 3.949, 7.603], [0.696, 6.43, 7.518], [6.751, 6.794, 3.669], [0.417, 1.476, 9.404], [2.516, 7.286, 9.702], [1.568, 6.139, 2.218]], "O": [[3.182, 1.081, 0.433], [3.709, 1.737, 6.585], [6.657, 7.586, 1.008], [4.612, 9.793, 2.089], [2.075, 0.737, 3.068], [5.939, 0.274, 6.774], [9.322, 7.559, 3.111], [9.248, 3.549, 7.781], [4.355, 6.586, 1.912], [2.201, 3.984, 6.616], [9.81, 7.523, 0.479], [8.568, 1.96, 5.294], [6.377, 5.123, 1.405], [8.576, 7.574, 5.708], [6.285, 5.742, 6.213], [2.602, 2.985, 8.808], [5.66, 4.382, 3.843], [7.646, 5.872, 9.088], [7.693, 0.593, 1.155], [1.088, 8.524, 5.588], [2.677, 8.3, 2.677], [8.92, 5.338, 1.524], [0.92, 1.042, 6.779], [5.585, 0.685, 9.394], [7.212, 8.607, 8.66], [1.612, 5.929, 5.046], [1.546, 2.811, 1.475], [7.682, 9.515, 4.127], [3.313, 8.969, 7.827]], "Si": [[9.886, 6.562, 1.862], [6.752, 5.281, 4.64], [2.833, 7.064, 1.545], [4.749, 1.038, 0.897], [5.046, 2.894, 3.36], [1.995, 5.639, 6.575], [3.491, 3.152, 7.446], [3.641, 7.512, 8.299], [4.848, 0.879, 5.659], [1.924, 2.355, 3.038], [8.922, 3.231, 4.129], [3.434, 9.684, 3.233], [7.28, 2.084, 1.506], [0.032, 0.544, 7.997], [0.075, 7.831, 6.599], [0.935, 7.438, 8.993], [1.953, 2.084, 0.088], [6.618, 7.219, 9.291], [7.712, 4.837, 0.556], [8.866, 2.476, 8.945], [4.978, 5.552, 7.311], [6.648, 0.276, 8.223], [7.442, 1.281, 4.285], [5.975, 6.545, 2.115], [8.01, 7.92, 4.152]]}}, "run_times": ["a learned potential's quench at 7 K/ps in LAMMPS, 4 melts to a run, 4 runs (401 atoms): 3,437 to 3,903 s each on 4 vCPUs (AMD EPYC).", "a learned potential's quench of 6 small cells in LAMMPS (78 atoms): 375 s on 4 vCPUs (AMD EPYC).", "r²SCAN relaxation, 6 runs (77 to 82 atoms): 13 to 43 s each on 16 vCPUs (AMD EPYC, Intel Xeon).", "r²SCAN single point, 6 runs (77 to 82 atoms): 5 to 11 s each on 16 vCPUs (AMD EPYC, Intel Xeon).", "HSE06 single point, 6 runs (77 to 82 atoms): 16 to 29 s each on 16 vCPUs (Intel Xeon)."]}